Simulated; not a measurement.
{"property": "nucleation of a metal on a surface: a small cluster, flat against heaped", "metal": "Rh", "atoms": 2, "substrate": "Rh(111)", "series": ["Rh clusters on Rh(111), by the number of atoms", "Clusters of 2 atoms on Rh(111), by the metal", "Clusters of 2 Rh atoms, by the substrate"], "slab": "The slab was cut from the bulk crystal, and its lowest 32 atoms are held. Its cell has 64 atoms.", "method": "Plane-wave PAW DFT, with a dipole correction, a 3×3 k-mesh and 0.15 eV of Gaussian smearing, from which the energies are extrapolated to none. PBEsol (cutoff 420 eV) chose the structures. r²SCAN+rVV10 (450 eV) and RPBE (420 eV) relaxed those again wherever they give a value, with no wider search. Each of these has its own lattice constant. In the DFT code each final energy had a search for lower electronic states with collinear spins, which doesn't try every magnetic order. There is no spin–orbit, zero-point or thermal term, and no vibrations were calculated. The free atom is in each method's lowest state, which needn't be the real atom's.", "search": "The learned potentials PET-MAD-S v1.6.0 and PET-OMat-S v1.0.0 (with D3) relaxed 200 random, grown and altered starts, and any that split or came within 4.3 Å of its periodic image was dropped. PBEsol at 420 eV on a 2×2 k-mesh shifted off Γ began to relax 8 of their low structures, and went on with 4, of which 3 had the full settings. A potential also chose some of the relaxations' steps, but every structure here ends on DFT's own forces (at most 0.06 eV/Å, or 0.08 in the other relaxed methods).", "definitions": "A cluster is heaped if an atom sits on top of others, or stands over 1.2 Å above one and clearly further from the slab, so an upright one counts. Any other is called flat, and can be tilted, puckered or even three-dimensional. Either may be a saddle. One under which a bond of the slab has parted counts apart, as reacted. Reactions, alloying and defects weren't searched for. But for their difference, the energies are of the lower of flat and heaped, and a positive binding is a gain.", "known_errors": "This method missed our own marks against measurements. In r²SCAN+rVV10, dimers' binding on metals had a median error of 47% (0.09 eV; always guessing the measured median gives 34%), too strong in 6 of 14, with the right sign in 10 of 11 changes over 0.1 eV. Lone atoms' binding, nearly all on metals, had a median error of 26% (0.53 eV; always guessing the measured median gives 15%), too strong in 21 of 26, with the right sign in 48 of 62 changes over 0.1 eV. Whether the flat cluster of six is the lower gave the observed wetting in 50 of 59 pairs, and wrongly said 'wets' in 9 and 'does not wet' in 0, while guessing that metals alone are wetted gets 50. No nitride, silica or passivated face was among these. A search of twice the effort from another seed, on 25 random pairs of this sort, ended over 0.1 eV lower for 8 of 129 structures and as much higher for 1 (by at most 1.2 eV, or 11% of that one's binding against free atoms). It found 6 forms that the first hadn't, and missed 3. With a denser mesh (and a metal one layer thicker) or a wider sheet, the binding per atom of 12 clusters of four against free atoms moved by at most 0.09 eV (2%). Heaped less flat moved by at most 0.11 eV (10% of its mean size), but for one case whose new search missed the lowest heap, by 2.0 eV.", "doubts": ["Some of these results are doubtful; see the notes after them."], "energies_eV": {"heaped less flat, for the whole cluster (positive if flat is lower)": {"PBEsol": 2.69, "RPBE": 2.08}, "binding per atom, against lone adatoms": {"PBEsol": 0.35, "r²SCAN+rVV10": 0.32, "RPBE": 0.28}, "binding of the last atom, against a lone adatom": {"PBEsol": 0.69, "r²SCAN+rVV10": 0.65, "RPBE": 0.55}, "energy per atom over the bulk metal": {"PBEsol": 1.38, "r²SCAN+rVV10": 1.3, "RPBE": 1.07}, "binding per atom, against free atoms": {"PBEsol": 5.3, "r²SCAN+rVV10": 4.49, "RPBE": 3.92}}, "agreement_on_the_sign": {"heaped less flat, for the whole cluster (positive if flat is lower)": "all 2 methods agree", "binding per atom, against lone adatoms": "all 3 methods agree"}, "changes_of_form": ["In r²SCAN+rVV10 the heaped cluster became flat."], "structures_in_PBEsol": {"surface_cell_ang": [[10.69, 0.0], [5.35, 9.26]], "flat": {"shape": "a line", "raised_atoms": 0, "distances_between_neighbours_ang": [2.46], "each_atom's_nearest_in_the_slab_ang": ["Rh 2.44, Rh 2.52, Rh 2.58", "Rh 2.44, Rh 2.52, Rh 2.58"], "heights_over_the_clean_slab's_highest_atom_but_H_ang": [1.99, 1.99], "largest_move_of_a_slab_atom_but_H_ang": 0.07, "bader_charge_e": 0.01, "atoms'_Hirshfeld_moments_muB": [0.0, 0.0], "moment_of_the_cell_muB": 0.0, "work_function_eV": 4.71, "binding_within_the_cluster_lifted_off_and_frozen_eV": 3.32, "binding_of_that_frozen_cluster_to_the_slab_eV": 7.28, "distance_to_its_periodic_image_ang": 8.2, "atoms_from_its_middle_ang": ["Rh 1.23 0.00 0.00", "Rh -1.23 0.00 0.00"], "nearest_slab_atoms_ang": ["Rh -1.34 1.48 -1.94", "Rh 1.34 1.47 -1.94", "Rh 0.00 -0.95 -1.98", "Rh -2.68 -0.91 -1.94", "Rh 2.68 -0.91 -1.94"]}, "heaped": {"shape": "a line", "raised_atoms": 1, "distances_between_neighbours_ang": [2.21], "each_atom's_nearest_in_the_slab_ang": ["Rh 3.93", "Rh 2.42, Rh 2.42, Rh 2.44"], "heights_over_the_clean_slab's_highest_atom_but_H_ang": [3.85, 1.81], "largest_move_of_a_slab_atom_but_H_ang": 0.12, "bader_charge_e": 0.06, "atoms'_Hirshfeld_moments_muB": [1.1, 0.4], "moment_of_the_cell_muB": 1.7, "work_function_eV": 4.55, "binding_within_the_cluster_lifted_off_and_frozen_eV": 3.87, "binding_of_that_frozen_cluster_to_the_slab_eV": 4.03, "distance_to_its_periodic_image_ang": 10.1, "atoms_from_its_middle_ang": ["Rh 0.10 -0.41 1.02", "Rh -0.10 0.41 -1.02"], "nearest_slab_atoms_ang": ["Rh 1.31 1.25 -2.80", "Rh -0.13 -1.23 -2.81", "Rh -1.55 1.24 -2.79"]}}, "lone_adatom": {"binding_against_the_free_atom_eV": {"PBEsol": 4.95, "r²SCAN+rVV10": 4.17, "RPBE": 3.64}, "in_PBEsol": {"each_atom's_nearest_in_the_slab_ang": ["Rh 2.44, Rh 2.44, Rh 2.45"], "heights_over_the_clean_slab's_highest_atom_but_H_ang": [1.86], "largest_move_of_a_slab_atom_but_H_ang": 0.09, "bader_charge_e": 0.02, "atoms'_Hirshfeld_moments_muB": [0.0], "moment_of_the_cell_muB": 0.0, "work_function_eV": 4.86}}, "free_atom's_unpaired_electrons": {"PBEsol": 3.0, "r²SCAN+rVV10": 3.0, "RPBE": 3.0}, "bulk_metal_cohesive_energy_eV": {"PBEsol": 6.68, "r²SCAN+rVV10": 5.79, "RPBE": 4.99}, "clean_slab_in_PBEsol": {"work_function_eV": 5.29}, "notes_on_the_results": {"doubts": ["The clean slab is magnetic in r²SCAN+rVV10, which may be an artefact, and the energies there include whatever of that magnetism the metal quenches."]}, "run_times": ["search for a cluster's structures on the learned potential PET-MAD-S v1.6.0, 2 runs (65 to 66 atoms): 85 to 327 s each on 8 vCPUs (AMD EPYC).", "search for a cluster's structures on the learned potential PET-OMat-S v1.0.0, 2 runs (65 to 66 atoms): 52 to 146 s each on 8 vCPUs (Intel Xeon).", "PBEsol points of a first look at a cluster (first steps chosen on PET-MAD-S v1.6.0, corrected to them), in the DFT code, 5 runs (65 to 66 atoms): 140 to 304 s each on 8 vCPUs (AMD EPYC, Intel Xeon).", "PBEsol points of a first look at a cluster (first steps chosen on PET-OMat-S v1.0.0, corrected to them), in the DFT code, 7 runs (65 to 66 atoms): 104 to 239 s each on 8 vCPUs (AMD EPYC, Intel Xeon).", "PBEsol points that relax a cluster (first steps chosen on PET-OMat-S v1.0.0, corrected to them), in the DFT code, 2 runs (66 atoms): 343 to 968 s each on 8 vCPUs (Intel Xeon).", "PBEsol points that relax a cluster, with the search for lower states (first steps chosen on PET-MAD-S v1.6.0, corrected to them), in the DFT code, 2 runs (66 atoms): 299 to 517 s each on 16 vCPUs (AMD EPYC, Intel Xeon).", "PBEsol points that relax a cluster, with the search for lower states (first steps chosen on PET-OMat-S v1.0.0, corrected to them), in the DFT code, 3 runs (65 to 66 atoms): 355 to 455 s each on 16 vCPUs (Intel Xeon).", "r²SCAN+rVV10 points that relax a cluster, with the search for lower states (first steps chosen on PET-MAD-S v1.6.0, corrected to them), in the DFT code (66 atoms): 496 s on 16 vCPUs (AMD EPYC).", "RPBE points that relax a cluster, with the search for lower states (first steps chosen on PET-MAD-S v1.6.0, corrected to them), in the DFT code (66 atoms): 571 s on 16 vCPUs (AMD EPYC).", "PBEsol single points of a cluster lifted off its slab, with the search for lower states, in the DFT code, 2 runs (2 atoms): 19 to 26 s each on 8 vCPUs (AMD EPYC).", "r²SCAN+rVV10 points that relax a cluster, with the search for lower states (first steps chosen on PET-OMat-S v1.0.0, corrected to them), in the DFT code, 2 runs (65 to 66 atoms): 407 to 1,899 s each on 16 vCPUs (AMD EPYC).", "RPBE points that relax a cluster, with the search for lower states (first steps chosen on PET-OMat-S v1.0.0, corrected to them), in the DFT code, 2 runs (65 to 66 atoms): 595 to 1,065 s each on 16 vCPUs (Intel Xeon).", "r²SCAN+rVV10 relaxation of a bulk metal in the DFT code (1 atoms): 9 s on 8 vCPUs (AMD EPYC).", "r²SCAN+rVV10 relaxation of a clean slab (64 atoms): 2,355 s on 16 vCPUs (Intel Xeon).", "PBEsol relaxation of a bulk metal in the DFT code (1 atoms): 8 s on 8 vCPUs (AMD EPYC).", "PBEsol relaxation of a clean slab, 2 runs (64 atoms): 54 to 600 s each on 16 vCPUs (AMD EPYC, Intel Xeon).", "test of whether clusters break a slab's bonds, on the learned potential PET-MAD-S v1.6.0 (68 atoms): 67 s on 4 vCPUs (Intel Xeon).", "test of whether clusters break a slab's bonds, on the learned potential PET-OMat-S v1.0.0 (68 atoms): 40 s on 4 vCPUs (Intel Xeon).", "RPBE relaxation of a bulk metal in the DFT code (1 atoms): 8 s on 8 vCPUs (AMD EPYC).", "RPBE relaxation of a clean slab, 2 runs (64 atoms): 99 to 563 s each on 16 vCPUs (Intel Xeon).", "PBEsol single point of a clean slab, with the search for lower states, in the DFT code (64 atoms): 215 s on 16 vCPUs (AMD EPYC).", "PBEsol states of a free atom in the DFT code (1 atoms): 15 s on 8 vCPUs (AMD EPYC).", "r²SCAN+rVV10 single point of a clean slab, with the search for lower states, in the DFT code (64 atoms): 660 s on 16 vCPUs (Intel Xeon).", "r²SCAN+rVV10 states of a free atom in the DFT code (1 atoms): 35 s on 8 vCPUs (AMD EPYC).", "RPBE single point of a clean slab, with the search for lower states, in the DFT code (64 atoms): 934 s on 16 vCPUs (Intel Xeon).", "RPBE states of a free atom in the DFT code (1 atoms): 13 s on 8 vCPUs (AMD EPYC)."]}